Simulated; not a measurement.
{"series": "Selective deposition: HfCp₂Me₂ [bis(cyclopentadienyl)dimethylhafnium] on a layer of SiMe₂(NMe₂)₂ [bis(dimethylamino)dimethylsilane] on each surface", "what_changes": "the surface", "about": "These values are gathered from the members' own records, and the series may have further members that aren't given here. A pair of members is compared in the methods that have both. The methods disagree on it if two put it in opposite orders, each by more than any stated margin, and it's otherwise too close to tell if one is within that margin. Signs are counted likewise. A percentage is null where the mean size is within the margin. Agreement between methods doesn't show that they're right.", "quantities": [{"quantity": "the whole precursor's adsorption energy on the full layer, in eV", "methods_and_checks": ["Plane-wave PAW DFT on slabs in the DFT code. Learned potentials proposed the structures, r²SCAN+rVV10 converged them, and any other method is a single point on those. Energies have no zero-point terms. Each member has the fastest of its searched reactions, by transition-state theory at 250 °C and 10 Pa, so the sort can change along the series. A product can fall back until its by-product leaves, or until a further step uses it up, which is assumed to take a second. An H atom that splits off an arriving molecule on a metal is assumed not to return. The layer is one packing in a small periodic cell, on an ideal slab, and a missing molecule repeats in every cell. A real layer has a range of gaps, and boundaries and dirt, and can spread aside to make room. A co-reactant can also change it, as by hydrolysing a silane's remaining ligands. So these numbers don't say whether a real film grows. No barrier in a layer has been checked against a measurement. Forty cases on layers were searched again, from another seed and with twice the effort. In r²SCAN+rVV10, 76 bound states moved by 0.06 eV on average (5% of the binding), and three were lower by 0.2 to 0.9 eV. 126 reactions' tops moved by 0.15 eV (13% of their mean distance from the gas's level): 12 were lower by 0.2 to 1.3 eV, and 14 higher by 0.2 to 1.0. So the fastest rate at 250 °C moved over a hundredfold on 17 of 75 faces. Both searches share their potentials and their rules for sites, and can miss the same path. These are calculated steps on ideal slabs, and no forecast of whether or where a film grows, even where the methods agree. A rule that we built on such steps called 22 of 50 published cases of selective deposition rightly (44%), where always saying “no selectivity” gets 25."], "members": [{"member": "amorphous HfO₂ with 6.7 OH per nm²", "r²SCAN+rVV10": -0.62, "rev-vdW-DF2": -0.52, "optB88-vdW": -0.82, "HSE06-D3(BJ)": -0.74, "ωB97M-V": -0.76}, {"member": "amorphous SiO₂ with 4.1 OH per nm²", "r²SCAN+rVV10": -0.84, "rev-vdW-DF2": -0.79, "optB88-vdW": -1.15, "HSE06-D3(BJ)": -0.92, "ωB97M-V": -0.96}, {"member": "bare Ru(0001)", "r²SCAN+rVV10": -0.68, "rev-vdW-DF2": -0.57, "optB88-vdW": -0.81}, {"member": "bare W(110)", "r²SCAN+rVV10": -0.75, "rev-vdW-DF2": -0.64, "optB88-vdW": -0.89}], "agreement": {"margin": 0.1, "all methods": {"on_each_member's_sign": {"agree": 4, "disagree": 0}, "on_each_pair's_order": {"agree": 2, "disagree": 0, "too_close_to_tell": 4}}, "rev-vdW-DF2 against r²SCAN+rVV10": {"on_each_member's_sign": {"agree": 4, "disagree": 0}, "on_each_pair's_order": {"agree": 3, "disagree": 0, "too_close_to_tell": 3}, "mean_difference": 0.0925, "mean_absolute_difference_as_percent_of_the_mean_size": 12.8, "mean_absolute_difference_in_changes_between_members_as_percent_of_their_mean_size": 26.0}, "optB88-vdW against r²SCAN+rVV10": {"on_each_member's_sign": {"agree": 4, "disagree": 0}, "on_each_pair's_order": {"agree": 2, "disagree": 0, "too_close_to_tell": 4}, "mean_difference": -0.195, "mean_absolute_difference_as_percent_of_the_mean_size": 27.0, "mean_absolute_difference_in_changes_between_members_as_percent_of_their_mean_size": 82.2}, "HSE06-D3(BJ) against r²SCAN+rVV10": {"on_each_member's_sign": {"agree": 2, "disagree": 0}, "on_each_pair's_order": {"agree": 1, "disagree": 0}, "mean_difference": -0.1, "mean_absolute_difference_as_percent_of_the_mean_size": 13.7, "mean_absolute_difference_in_changes_between_members_as_percent_of_their_mean_size": 18.2}, "ωB97M-V against r²SCAN+rVV10": {"on_each_member's_sign": {"agree": 2, "disagree": 0}, "on_each_pair's_order": {"agree": 1, "disagree": 0}, "mean_difference": -0.13, "mean_absolute_difference_as_percent_of_the_mean_size": 17.8, "mean_absolute_difference_in_changes_between_members_as_percent_of_their_mean_size": 9.1}}}, {"quantity": "the energy of the fastest reaction's top on the full layer, from the reactants, in eV", "methods_and_checks": ["Plane-wave PAW DFT on slabs in the DFT code. Learned potentials proposed the structures, r²SCAN+rVV10 converged them, and any other method is a single point on those. Energies have no zero-point terms. Each member has the fastest of its searched reactions, by transition-state theory at 250 °C and 10 Pa, so the sort can change along the series. A product can fall back until its by-product leaves, or until a further step uses it up, which is assumed to take a second. An H atom that splits off an arriving molecule on a metal is assumed not to return. The layer is one packing in a small periodic cell, on an ideal slab, and a missing molecule repeats in every cell. A real layer has a range of gaps, and boundaries and dirt, and can spread aside to make room. A co-reactant can also change it, as by hydrolysing a silane's remaining ligands. So these numbers don't say whether a real film grows. No barrier in a layer has been checked against a measurement. Forty cases on layers were searched again, from another seed and with twice the effort. In r²SCAN+rVV10, 76 bound states moved by 0.06 eV on average (5% of the binding), and three were lower by 0.2 to 0.9 eV. 126 reactions' tops moved by 0.15 eV (13% of their mean distance from the gas's level): 12 were lower by 0.2 to 1.3 eV, and 14 higher by 0.2 to 1.0. So the fastest rate at 250 °C moved over a hundredfold on 17 of 75 faces. Both searches share their potentials and their rules for sites, and can miss the same path. These are calculated steps on ideal slabs, and no forecast of whether or where a film grows, even where the methods agree. A rule that we built on such steps called 22 of 50 published cases of selective deposition rightly (44%), where always saying “no selectivity” gets 25."], "members": [{"member": "amorphous HfO₂ with 6.7 OH per nm²", "note": "O–H* + HfCp₂Me₂ → O–Hf(C₅H₅)₂Me* + CH₄. Somewhere on its path other bonds changed too, or an inhibitor was pushed up.", "r²SCAN+rVV10": 1.46, "rev-vdW-DF2": 1.63, "optB88-vdW": 1.21, "HSE06-D3(BJ)": 1.36, "ωB97M-V": 1.31}, {"member": "amorphous SiO₂ with 4.1 OH per nm²", "note": "O–H* + HfCp₂Me₂ → O–Hf(C₅H₅)₂Me* + CH₄.", "r²SCAN+rVV10": 0.63, "rev-vdW-DF2": 0.83, "optB88-vdW": 0.48, "HSE06-D3(BJ)": 0.75, "ωB97M-V": 0.49}, {"member": "bare Ru(0001)", "note": "HfCp₂Me₂ → C₁₂H₁₅Hf* + H*, by C–H scission. Somewhere on its path inhibitors have moved across the face, with no barrier calculated for that.", "r²SCAN+rVV10": 0.68, "rev-vdW-DF2": 1.09, "optB88-vdW": 1.13}, {"member": "bare W(110)", "note": "[C₂H₆N]* + HfCp₂Me₂ → Me* + [C₂H₆N]Hf(C₅H₅)₂Me, where the inhibitor's group is in square brackets.", "r²SCAN+rVV10": 1.36, "rev-vdW-DF2": 1.51, "optB88-vdW": 1.34}], "agreement": {"margin": 0.1, "all methods": {"on_each_member's_sign": {"agree": 4, "disagree": 0}, "on_each_pair's_order": {"agree": 3, "disagree": 1, "too_close_to_tell": 2}}, "rev-vdW-DF2 against r²SCAN+rVV10": {"on_each_member's_sign": {"agree": 4, "disagree": 0}, "on_each_pair's_order": {"agree": 4, "disagree": 0, "too_close_to_tell": 2}, "mean_difference": 0.232, "mean_absolute_difference_as_percent_of_the_mean_size": 22.5, "mean_absolute_difference_in_changes_between_members_as_percent_of_their_mean_size": 25.6}, "optB88-vdW against r²SCAN+rVV10": {"on_each_member's_sign": {"agree": 4, "disagree": 0}, "on_each_pair's_order": {"agree": 3, "disagree": 0, "too_close_to_tell": 3}, "mean_difference": 0.0075, "mean_absolute_difference_as_percent_of_the_mean_size": 21.1, "mean_absolute_difference_in_changes_between_members_as_percent_of_their_mean_size": 70.3}, "HSE06-D3(BJ) against r²SCAN+rVV10": {"on_each_member's_sign": {"agree": 2, "disagree": 0}, "on_each_pair's_order": {"agree": 1, "disagree": 0}, "mean_difference": 0.01, "mean_absolute_difference_as_percent_of_the_mean_size": 10.5, "mean_absolute_difference_in_changes_between_members_as_percent_of_their_mean_size": 26.5}, "ωB97M-V against r²SCAN+rVV10": {"on_each_member's_sign": {"agree": 2, "disagree": 0}, "on_each_pair's_order": {"agree": 1, "disagree": 0}, "mean_difference": -0.145, "mean_absolute_difference_as_percent_of_the_mean_size": 13.9, "mean_absolute_difference_in_changes_between_members_as_percent_of_their_mean_size": 1.2}}}, {"quantity": "the whole precursor's adsorption energy on the layer with one molecule missing, in eV", "methods_and_checks": ["Plane-wave PAW DFT on slabs in the DFT code. Learned potentials proposed the structures, r²SCAN+rVV10 converged them, and any other method is a single point on those. Energies have no zero-point terms. Each member has the fastest of its searched reactions, by transition-state theory at 250 °C and 10 Pa, so the sort can change along the series. A product can fall back until its by-product leaves, or until a further step uses it up, which is assumed to take a second. An H atom that splits off an arriving molecule on a metal is assumed not to return. The layer is one packing in a small periodic cell, on an ideal slab, and a missing molecule repeats in every cell. A real layer has a range of gaps, and boundaries and dirt, and can spread aside to make room. A co-reactant can also change it, as by hydrolysing a silane's remaining ligands. So these numbers don't say whether a real film grows. No barrier in a layer has been checked against a measurement. Forty cases on layers were searched again, from another seed and with twice the effort. In r²SCAN+rVV10, 76 bound states moved by 0.06 eV on average (5% of the binding), and three were lower by 0.2 to 0.9 eV. 126 reactions' tops moved by 0.15 eV (13% of their mean distance from the gas's level): 12 were lower by 0.2 to 1.3 eV, and 14 higher by 0.2 to 1.0. So the fastest rate at 250 °C moved over a hundredfold on 17 of 75 faces. Both searches share their potentials and their rules for sites, and can miss the same path. These are calculated steps on ideal slabs, and no forecast of whether or where a film grows, even where the methods agree. A rule that we built on such steps called 22 of 50 published cases of selective deposition rightly (44%), where always saying “no selectivity” gets 25."], "members": [{"member": "amorphous HfO₂ with 6.7 OH per nm²", "r²SCAN+rVV10": -1.17, "rev-vdW-DF2": -1.0, "optB88-vdW": -1.36, "HSE06-D3(BJ)": -1.44, "ωB97M-V": -1.3}, {"member": "amorphous SiO₂ with 4.1 OH per nm²", "r²SCAN+rVV10": -0.82, "rev-vdW-DF2": -0.73, "optB88-vdW": -1.1, "HSE06-D3(BJ)": -0.94, "ωB97M-V": -0.96}, {"member": "bare Ru(0001)", "r²SCAN+rVV10": -1.52, "rev-vdW-DF2": -1.24, "optB88-vdW": -1.22}, {"member": "bare W(110)", "r²SCAN+rVV10": -1.92, "rev-vdW-DF2": -1.59, "optB88-vdW": -1.52}], "agreement": {"margin": 0.1, "all methods": {"on_each_member's_sign": {"agree": 4, "disagree": 0}, "on_each_pair's_order": {"agree": 5, "disagree": 1}}, "rev-vdW-DF2 against r²SCAN+rVV10": {"on_each_member's_sign": {"agree": 4, "disagree": 0}, "on_each_pair's_order": {"agree": 6, "disagree": 0}, "mean_difference": 0.217, "mean_absolute_difference_as_percent_of_the_mean_size": 16.0, "mean_absolute_difference_in_changes_between_members_as_percent_of_their_mean_size": 22.7}, "optB88-vdW against r²SCAN+rVV10": {"on_each_member's_sign": {"agree": 4, "disagree": 0}, "on_each_pair's_order": {"agree": 5, "disagree": 1}, "mean_difference": 0.0575, "mean_absolute_difference_as_percent_of_the_mean_size": 21.5, "mean_absolute_difference_in_changes_between_members_as_percent_of_their_mean_size": 69.3}, "HSE06-D3(BJ) against r²SCAN+rVV10": {"on_each_member's_sign": {"agree": 2, "disagree": 0}, "on_each_pair's_order": {"agree": 1, "disagree": 0}, "mean_difference": -0.195, "mean_absolute_difference_as_percent_of_the_mean_size": 19.6, "mean_absolute_difference_in_changes_between_members_as_percent_of_their_mean_size": 42.9}, "ωB97M-V against r²SCAN+rVV10": {"on_each_member's_sign": {"agree": 2, "disagree": 0}, "on_each_pair's_order": {"agree": 1, "disagree": 0}, "mean_difference": -0.135, "mean_absolute_difference_as_percent_of_the_mean_size": 13.6, "mean_absolute_difference_in_changes_between_members_as_percent_of_their_mean_size": 2.9}}}, {"quantity": "the energy of the fastest reaction's top on the layer with one molecule missing, from the reactants, in eV", "methods_and_checks": ["Plane-wave PAW DFT on slabs in the DFT code. Learned potentials proposed the structures, r²SCAN+rVV10 converged them, and any other method is a single point on those. Energies have no zero-point terms. Each member has the fastest of its searched reactions, by transition-state theory at 250 °C and 10 Pa, so the sort can change along the series. A product can fall back until its by-product leaves, or until a further step uses it up, which is assumed to take a second. An H atom that splits off an arriving molecule on a metal is assumed not to return. The layer is one packing in a small periodic cell, on an ideal slab, and a missing molecule repeats in every cell. A real layer has a range of gaps, and boundaries and dirt, and can spread aside to make room. A co-reactant can also change it, as by hydrolysing a silane's remaining ligands. So these numbers don't say whether a real film grows. No barrier in a layer has been checked against a measurement. Forty cases on layers were searched again, from another seed and with twice the effort. In r²SCAN+rVV10, 76 bound states moved by 0.06 eV on average (5% of the binding), and three were lower by 0.2 to 0.9 eV. 126 reactions' tops moved by 0.15 eV (13% of their mean distance from the gas's level): 12 were lower by 0.2 to 1.3 eV, and 14 higher by 0.2 to 1.0. So the fastest rate at 250 °C moved over a hundredfold on 17 of 75 faces. Both searches share their potentials and their rules for sites, and can miss the same path. These are calculated steps on ideal slabs, and no forecast of whether or where a film grows, even where the methods agree. A rule that we built on such steps called 22 of 50 published cases of selective deposition rightly (44%), where always saying “no selectivity” gets 25."], "members": [{"member": "amorphous HfO₂ with 6.7 OH per nm²", "note": "O–H* + HfCp₂Me₂ → O–Hf(C₅H₅)₂Me* + CH₄.", "r²SCAN+rVV10": -0.11, "rev-vdW-DF2": 0.08, "optB88-vdW": -0.28, "HSE06-D3(BJ)": -0.25, "ωB97M-V": -0.09}, {"member": "amorphous SiO₂ with 4.1 OH per nm²", "note": "O–H* + HfCp₂Me₂ → O–Hf(C₅H₅)₂Me* + CH₄.", "r²SCAN+rVV10": 0.01, "rev-vdW-DF2": 0.1, "optB88-vdW": -0.27, "HSE06-D3(BJ)": -0.08, "ωB97M-V": -0.09}, {"member": "bare Ru(0001)", "note": "HfCp₂Me₂ → C₁₂H₁₅Hf* + H*, by C–H scission.", "r²SCAN+rVV10": -1.02, "rev-vdW-DF2": -0.7, "optB88-vdW": -0.78}, {"member": "bare W(110)", "note": "HfCp₂Me₂ → Hf(C₅H₅)₂Me* + Me*. It's taken to have no barrier, which DFT didn't test."}], "agreement": {"margin": 0.1, "all methods": {"on_each_member's_sign": {"agree": 1, "disagree": 0, "too_close_to_tell": 2}, "on_each_pair's_order": {"agree": 2, "disagree": 0, "too_close_to_tell": 1}}, "rev-vdW-DF2 against r²SCAN+rVV10": {"on_each_member's_sign": {"agree": 1, "disagree": 0, "too_close_to_tell": 2}, "on_each_pair's_order": {"agree": 2, "disagree": 0, "too_close_to_tell": 1}, "mean_difference": 0.2, "mean_absolute_difference_as_percent_of_the_mean_size": 52.6, "mean_absolute_difference_in_changes_between_members_as_percent_of_their_mean_size": 22.3}, "optB88-vdW against r²SCAN+rVV10": {"on_each_member's_sign": {"agree": 2, "disagree": 0, "too_close_to_tell": 1}, "on_each_pair's_order": {"agree": 2, "disagree": 0, "too_close_to_tell": 1}, "mean_difference": -0.07, "mean_absolute_difference_as_percent_of_the_mean_size": 60.5, "mean_absolute_difference_in_changes_between_members_as_percent_of_their_mean_size": 50.5}, "HSE06-D3(BJ) against r²SCAN+rVV10": {"on_each_member's_sign": {"agree": 1, "disagree": 0, "too_close_to_tell": 1}, "on_each_pair's_order": {"agree": 1, "disagree": 0}, "mean_difference": -0.115, "mean_absolute_difference_as_percent_of_the_mean_size": null, "mean_absolute_difference_in_changes_between_members_as_percent_of_their_mean_size": 41.7}, "ωB97M-V against r²SCAN+rVV10": {"on_each_member's_sign": {"agree": 0, "disagree": 0, "too_close_to_tell": 2}, "on_each_pair's_order": {"agree": 0, "disagree": 0, "too_close_to_tell": 1}, "mean_difference": -0.04, "mean_absolute_difference_as_percent_of_the_mean_size": null, "mean_absolute_difference_in_changes_between_members_as_percent_of_their_mean_size": 100.0}}}]}